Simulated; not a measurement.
{"series": "The (21-34) twin boundary in WC type crystals", "what_changes": "the crystal", "about": "These values are gathered from the members' own records, and the series may have further members that aren't given here. A pair of members is compared in the methods that have both. The methods disagree on it if two put it in opposite orders, each by more than any stated margin, and it's otherwise too close to tell if one is within that margin. Signs are counted likewise. A percentage is null where the mean size is within the margin. Agreement between methods doesn't show that they're right.", "quantities": [{"quantity": "the boundary's energy, in J/m²", "methods_and_checks": ["DFT at 0 K in the DFT code, on the lowest form that a search with potentials found, but for any that was set aside. r²SCAN relaxed it, and PBEsol and RPBE are single points, scaled to their own bulk volumes. The boundary has the crystal's own composition. The parted faces keep the boundary's repeat, with no larger reconstruction, and may keep part of the boundary. A larger repeat or a further search may find a weaker cut. Our energies of conducting compounds' boundaries have no lab check, as we found no usable measurement."], "members": [{"member": "MoP", "r²SCAN": 1.848, "PBEsol": 1.815, "RPBE": 1.632}, {"member": "TaN", "note": "Few or none of the search's random starts led straight to this form, so a lower one may well exist. ", "r²SCAN": 3.209, "PBEsol": 3.245, "RPBE": 2.752}, {"member": "WC", "r²SCAN": 4.12, "PBEsol": 4.131, "RPBE": 3.794}], "agreement": {"margin": 0.02, "all methods": {"on_each_member's_sign": {"agree": 3, "disagree": 0}, "on_each_pair's_order": {"agree": 3, "disagree": 0}}, "PBEsol against r²SCAN": {"on_each_member's_sign": {"agree": 3, "disagree": 0}, "on_each_pair's_order": {"agree": 3, "disagree": 0}, "mean_difference": 0.00467, "mean_absolute_difference_as_percent_of_the_mean_size": 0.9, "mean_absolute_difference_in_changes_between_members_as_percent_of_their_mean_size": 3.0}, "RPBE against r²SCAN": {"on_each_member's_sign": {"agree": 3, "disagree": 0}, "on_each_pair's_order": {"agree": 3, "disagree": 0}, "mean_difference": -0.333, "mean_absolute_difference_as_percent_of_the_mean_size": 10.9, "mean_absolute_difference_in_changes_between_members_as_percent_of_their_mean_size": 10.6}}}, {"quantity": "the work of separation, in J/m²", "methods_and_checks": ["DFT at 0 K in the DFT code, on the lowest form that a search with potentials found, but for any that was set aside. r²SCAN relaxed it, and PBEsol and RPBE are single points, scaled to their own bulk volumes. The boundary has the crystal's own composition. The parted faces keep the boundary's repeat, with no larger reconstruction, and may keep part of the boundary. A larger repeat or a further search may find a weaker cut. Our energies of conducting compounds' boundaries have no lab check, as we found no usable measurement."], "members": [{"member": "MoP", "r²SCAN": 2.82, "PBEsol": 3.26, "RPBE": 2.3}, {"member": "TaN", "note": "Few or none of the search's random starts led straight to this form, so a lower one may well exist. ", "r²SCAN": 3.71, "PBEsol": 4.01, "RPBE": 2.86}, {"member": "WC", "r²SCAN": 4.78, "PBEsol": 5.2, "RPBE": 4.04}], "agreement": {"margin": 0.04, "all methods": {"on_each_member's_sign": {"agree": 3, "disagree": 0}, "on_each_pair's_order": {"agree": 3, "disagree": 0}}, "PBEsol against r²SCAN": {"on_each_member's_sign": {"agree": 3, "disagree": 0}, "on_each_pair's_order": {"agree": 3, "disagree": 0}, "mean_difference": 0.387, "mean_absolute_difference_as_percent_of_the_mean_size": 10.3, "mean_absolute_difference_in_changes_between_members_as_percent_of_their_mean_size": 7.1}, "RPBE against r²SCAN": {"on_each_member's_sign": {"agree": 3, "disagree": 0}, "on_each_pair's_order": {"agree": 3, "disagree": 0}, "mean_difference": -0.703, "mean_absolute_difference_as_percent_of_the_mean_size": 18.7, "mean_absolute_difference_in_changes_between_members_as_percent_of_their_mean_size": 16.8}}}, {"quantity": "the excess volume, in Å³/Å²", "methods_and_checks": ["DFT at 0 K in the DFT code, on the lowest form that a search with potentials found, but for any that was set aside. r²SCAN relaxed it, and PBEsol and RPBE are single points, scaled to their own bulk volumes. The boundary has the crystal's own composition. The parted faces keep the boundary's repeat, with no larger reconstruction, and may keep part of the boundary. A larger repeat or a further search may find a weaker cut. Our energies of conducting compounds' boundaries have no lab check, as we found no usable measurement."], "members": [{"member": "MoP", "r²SCAN": 0.31}, {"member": "TaN", "note": "Few or none of the search's random starts led straight to this form, so a lower one may well exist. ", "r²SCAN": 0.61}, {"member": "WC", "r²SCAN": 0.21}]}]}